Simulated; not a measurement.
{"property": "segregation of a dopant, solute or vacancy to a planar fault", "host": "SiC", "host_structure": "4H", "fault": "triple Shockley stacking fault (5,3) on (0 0 0 1)", "guest": "As on a site of C, at a charge of +1", "series": ["Guests on sites of C at the triple Shockley stacking fault (5,3) on (0 0 0 1) in 4H-SiC"], "definition": "A segregation energy is that of the cell with the guest at a site, less that with it at the reference, 13.5 Å from the fault's middle. A negative one means that the fault binds the guest. The fault's numbers are Zhdanov's, counted towards the Si face. The cell has a uniform background of opposite charge, and no free carriers. The record is for this charge alone, which needn't be the stable one. The fault is polar: in r²SCAN an electron's potential energy steps by −0.251 eV across it, as the height rises towards the cation face. So a positive guest lies 0.251 eV higher anywhere above the fault, until free carriers screen the step. Its energies are shifted to count from the crystal on the other side, with the repeated cell's own field taken out. Every method takes r²SCAN's step, so they agree more than they otherwise would. The perfect crystal has two unlike sites, and the reference is the lower, which is cubic. Far from the fault the hexagonal one lies 0.000 eV higher in r²SCAN, and that much of such a site's energy isn't the fault's doing.", "method": "r²SCAN in VASP 6.6.1, with plane waves and PAW, in a fixed periodic cell of 288 sites, in which the faults lie 30 Å apart and the guest 10.7 Å from its images. The learned potential PET-MAD, which knows no charge, relaxed 24 starts, with the guest or its neighbours pushed off each site. r²SCAN relaxed every atom, from each ideal site, shaken and without symmetry. It took the PAW files C, Si and As, and our own optimiser moved the atoms. Any Bader charges are critic2's, on VASP's grid, and any moments are within the PAW spheres. The plane waves had a cutoff of 500 eV, with Gaussian smearing of 0.01 eV, and energies are taken to zero width. The k-mesh was 2×2×1, shifted off Γ. Each final structure was run with and without spin, unless it had closed shells and a gap of over 0.4 eV, and the lower state kept. HSE06 and PBEsol repeated the main sites as single points on r²SCAN's structures, at 500 and 500 eV. The structures were scaled by 1.001 for PBEsol, which brings the pure host to that functional's own volume. HSE06 began from r²SCAN's spin, at the one k-point (¼, ¼, ¼) and with a coarser grid for the orbitals, and its energies add r²SCAN's change from those to its own mesh and grid. There is no spin–orbit coupling, and no vibration or temperature. Neighbours are listed out to 2.30 Å, or to 1.22 times the nearest one's distance if that is more. The clean fault's and the perfect crystal's values are from smaller cells, with their own meshes and cutoffs. VASP's warning BRMIX is harmless where it comes from starting a charged cell with neutral atoms' densities.", "known_errors": "No segregation energy has been checked against a measurement. Wider or longer cells moved ten guests' energies by 0.003 eV (3%) on average, and at most by 0.019. A search with about three times the starts, and harder shakes, changed one of 32 cases drawn at random by over 0.01 eV: an interstitial H, by 0.08. None of those guests had a lone pair. Any checks and tests that are quoted were made in another program, our DFT code, on like cells. On 33 cases in semiconductors, the two programs' segregation energies differed on average by 0.005 eV (2%) in r²SCAN and 0.004 (2%) in HSE06, and at most by 0.04 of 1.5 eV.", "segregation_energy_on_the_site_nearest_the_fault's_middle_eV": {"r2SCAN": 0.235, "HSE06": 0.24, "PBEsol": 0.236}, "agreement": "The methods agree on the sign. They span 0.005, or 2% of their mean size.", "lowest_site_near_the_fault": {"height_ang": -4.09, "segregation_energy_eV": {"r2SCAN": 0.109, "HSE06": 0.108, "PBEsol": 0.115}}, "sites": [{"height_ang": 0.94, "segregation_energy_eV": {"r2SCAN": 0.235, "HSE06": 0.24, "PBEsol": 0.236}, "r2SCAN": {"without_the_guest": {"stacking": "cubic", "neighbours_ang": "4 Si at 1.885"}, "neighbours_ang": "4 Si at 2.194", "move_off_the_site_ang": 0.02, "bader_charge_e": -1.9, "gap_on_a_mesh_that_misses_the_band_edges_eV": 1.97}}, {"height_ang": -1.58, "segregation_energy_eV": {"r2SCAN": 0.173, "HSE06": 0.174, "PBEsol": 0.179}, "r2SCAN": {"without_the_guest": {"stacking": "cubic", "neighbours_ang": "3 Si at 1.883, 1 Si at 1.888"}, "neighbours_ang": "3 Si at 2.190, 1 Si at 2.198", "move_off_the_site_ang": 0.01, "bader_charge_e": -1.9, "gap_on_a_mesh_that_misses_the_band_edges_eV": 1.88}}, {"height_ang": 3.46, "segregation_energy_eV": {"r2SCAN": 0.194}, "r2SCAN": {"without_the_guest": {"stacking": "hexagonal", "neighbours_ang": "3 Si at 1.883, 1 Si at 1.893"}, "neighbours_ang": "3 Si at 2.191, 1 Si at 2.207", "move_off_the_site_ang": 0.01, "bader_charge_e": -1.9, "gap_on_a_mesh_that_misses_the_band_edges_eV": 2.12}}, {"height_ang": -4.09, "segregation_energy_eV": {"r2SCAN": 0.109, "HSE06": 0.108, "PBEsol": 0.115}, "r2SCAN": {"without_the_guest": {"stacking": "cubic", "neighbours_ang": "3 Si at 1.883, 1 Si at 1.888"}, "neighbours_ang": "3 Si at 2.190, 1 Si at 2.198", "move_off_the_site_ang": 0.01, "bader_charge_e": -1.9, "gap_on_a_mesh_that_misses_the_band_edges_eV": 1.9}}, {"height_ang": 13.52, "role": "the reference", "stands_at_eV": 0.251, "r2SCAN": {"without_the_guest": {"stacking": "cubic", "neighbours_ang": "4 Si at 1.885"}, "neighbours_ang": "3 Si at 2.195, 1 Si at 2.201", "move_off_the_site_ang": 0.04, "bader_charge_e": -1.9, "gap_on_a_mesh_that_misses_the_band_edges_eV": 2.46}}, {"height_ang": -14.15, "segregation_energy_eV": {"r2SCAN": 0.0}, "r2SCAN": {"without_the_guest": {"stacking": "hexagonal", "neighbours_ang": "3 Si at 1.883, 1 Si at 1.892"}, "neighbours_ang": "3 Si at 2.191, 1 Si at 2.207", "move_off_the_site_ang": 0.01, "bader_charge_e": -1.9, "gap_on_a_mesh_that_misses_the_band_edges_eV": 2.44}}], "clean_fault_r2SCAN": {"energy_mJ_per_m2": -3.8, "expansion_along_the_normal_ang": -0.014, "volume_for_each_site_ang3": 10.31}, "perfect_crystal_r2SCAN": {"space_group": "P6_3mc (186)", "unstrained_cell_to_which_the_indices_refer": {"a_ang": 3.076, "b_ang": 3.076, "c_ang": 10.071, "alpha": 90.0, "beta": 90.0, "gamma": 120.0}, "bulk_modulus_at_fixed_shape_and_sites_GPa": 228, "unstrained_gap_on_its_own_denser_mesh_eV": 2.61}, "structures_r2SCAN": {"about": "The atoms are those nearest the guest, in Å from it, with z along the fault's normal.", "cell_ang": [[9.228, -5.328, 0.0], [0.0, 10.655, 0.0], [-1.538, -0.888, 30.199]], "at_a_height_of_0.94_ang": ["As 0.000 0.000 0.000", "Si 0.001 0.000 -2.194", "Si -1.783 1.030 0.759", "Si 0.001 -2.059 0.759", "Si 1.783 1.029 0.759", "C -1.571 -0.907 -2.558", "C -1.567 -2.718 0.022", "C 0.001 1.816 -2.559", "C 1.571 2.717 0.022", "C 1.573 -0.907 -2.559", "C 3.138 0.001 0.022", "C 1.569 -2.718 0.022", "C -3.137 0.001 0.022", "C -1.569 2.717 0.022", "C 1.572 0.908 2.603", "C -1.573 0.908 2.603", "C 0.000 -1.816 2.603", "Si 0.000 0.000 3.179"], "at_the_reference": ["As 0.000 0.000 0.000", "Si -1.779 1.027 0.773", "Si 0.000 -2.054 0.773", "Si 1.779 1.027 0.773", "Si -0.001 0.000 -2.201", "C 0.000 1.818 -2.540", "C 1.574 -0.909 -2.540", "C -1.575 -0.909 -2.540", "C 1.570 2.717 0.037", "C 3.138 0.002 0.037", "C -1.568 -2.718 0.037", "C 1.567 -2.718 0.037", "C -3.138 0.001 0.037", "C -1.570 2.716 0.037", "C -1.571 0.908 2.617", "C 0.001 -1.814 2.617", "C 1.572 0.908 2.617", "Si 0.001 0.001 3.193"]}, "run_times": ["r²SCAN relaxation of the perfect crystal, in VASP (8 atoms): 614 s on 16 vCPUs (AMD EPYC).", "r²SCAN relaxation of a fault, with single points of it and of the perfect crystal, in VASP, 2 runs (24 to 48 atoms): 585 to 2,014 s each on 32 vCPUs (AMD EPYC, Intel Xeon).", "a search of a guest's sites and forms on the learned potential PET-MAD (288 atoms): 418 s on 16 vCPUs (AMD EPYC).", "r²SCAN runs of the wide cell without a guest, in VASP, 2 runs (288 atoms): 1,509 to 6,563 s each on 32 vCPUs (AMD EPYC, Intel Xeon).", "r²SCAN relaxation and single point of a guest at one site, in VASP, 6 runs (288 atoms): 4,221 to 7,397 s each on 32 vCPUs (AMD EPYC, Intel Xeon).", "HSE06 single points on r²SCAN's structures, in VASP, 4 runs (288 atoms): 2,421 to 3,198 s each on 32 vCPUs (AMD EPYC, Intel Xeon).", "PBEsol search for the perfect crystal's volume, in VASP (8 atoms): 41 s on 16 vCPUs (AMD EPYC).", "PBEsol single points on r²SCAN's structures, in VASP, 4 runs (288 atoms): 348 to 577 s each on 32 vCPUs (AMD EPYC)."]}